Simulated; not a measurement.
{"material": "Fm-3m Fe₃Si(111) on Fm-3m BaSe(100)", "family": "metals on semiconductors and insulators", "design": {"substrate": "BaSe", "film": "Fe3Si", "fit": 1}, "method": "One abrupt interface between two stoichiometric slabs in vacuum, at 0 K, with the film strained to the substrate. Indices are on the axes of each space group's standard setting. Each crystal was relaxed beforehand in r²SCAN+rVV10 in VASP. The learned potential PET-MAD ranked its faces and endings, and with D3 chose the arrangement, and but for magnetic metals and some other magnets set the film's thinning and inner displacements and each slab's far face, which DFT holds as they are. r²SCAN+rVV10 in our DFT code (PAW, 480 eV, dipole correction) relaxed up to 6 Å on each side of the interface, and the same atoms of each slab alone, for up to three pairs of endings. The values are those of the pair with the highest work of separation less the cost of its two cuts, which is the potential's less what the bare slabs gain in DFT. Band edges are those of the unstrained bulk crystals in HSE06, plus any spin–orbit shift from r²SCAN in VASP, lined up by the atoms' potentials in each slab's middle, and followed to the interface along any field there.", "check_against_measurements": {"summary": "The barriers were compared with published measurements on 249 pairs, whatever face was measured and with a pair's two barriers related by its measured gap, and were 0.45 eV off for electrons and 0.53 for holes (root mean square), with the largest misses on wide gaps. Their differences between two substrates under one metal beat predicting none, though for electrons only narrowly without the gaps of over 5 eV, but those between two metals on one substrate didn't: they were 0.44 eV off against 0.38, though 70% of those measured at 0.2 eV or more had the right sign. The works were compared with those of 62 pairs, mostly from liquid drops on ceramics or glass and then raised by 28% (the median by which the solid metals' calculated surface energies exceed their liquids' measured surface tensions), and were 0.76 J/m² too high on average, most of all on nitrides, SiC and diamond, and their differences were worse than predicting none (1.04 against 0.54 J/m²). The dipole is unchecked. Where two metals' barriers were calculated to differ by 0.65 eV or more, the measured difference was typically a third of that, so a ranking of metals is the calculation's, and may not hold in real contacts. The 25 electron barriers that were calculated at 0.6 eV or less, with 1.5 eV or more for holes, were 0.5 eV too low on average. About a fifth of the library was added after this comparison: most of its magnets, ordered alloys and semimetals, every crystal of over 24 atoms, and those with Pr, Nd or a noble gas. Eleven electron barriers with those metals, seven of them Cr's, were then 0.77 eV off, or 0.43 without Cr on BN, which was 2.2 eV too low. Three more were stopped unfinished.", "properties": {"electron barrier": {"bar": "missed, with an error in a change of substrate of 0.63 eV, against a bar of 0.40 and 1.31 for predicting no change", "least_change_taken_as_resolved": "0.65 eV"}, "hole barrier": {"bar": "missed, with an error in a change of substrate of 0.80 eV, against a bar of 0.40 and 1.71 for predicting no change", "least_change_taken_as_resolved": "0.8 eV"}}, "failed": {"a barrier's change between two metals on one substrate": "an error of 0.44 eV, against a bar of 0.40 and 0.38 for predicting no change", "work of separation": "an error in a change of 1.04 J/m², against a bar of 0.45 and 0.54 for predicting no change"}}, "known_limit": "Against measurements of liquid metals on crystals with a gap, this method's works of separation did worse than predicting no change. They are those of ideal, clean faces, and can be many times the measured ones, above all on diamond, SiC and nitrides. Our DFT code often warns that a k-mesh, which is shifted off Γ, lacks the crystal's symmetry. For 107 bulk crystals with that warning, the HSE06 gaps were within 0.1 eV of VASP's. Its effect on the slabs is untested.", "warnings": ["r²SCAN often makes a magnetic metal's moments too large, as it may Fe₃Si's.", "Nothing tests how far the two crystals would react in time, or whether this interface could be grown. Other faces, endings or oxygen contents can give very different values."], "substrate": {"formula": "BaSe", "space_group": "Fm-3m", "lattice_lengths_A": [6.609, 6.609, 6.609], "face": "(100)", "cells_in_the_ending": 1, "outer_planes_before_relaxing": "BaSe, BaSe at 3.3 Å", "on_the_relaxed_bare_face": "each element's outermost atom lies at a depth of 0.0 Å for Se and 0.0 Å for Ba", "hse06_gap_eV": 2.67, "r2scan_rvv10_gap_without_spin_orbit_coupling_eV": 2.31, "spin_orbit_coupling_included": true, "bare_ionisation_energy_eV": 4.77, "bare_electron_affinity_eV": 2.1}, "film": {"formula": "Fe3Si", "space_group": "Fm-3m", "lattice_lengths_A": [5.609, 5.609, 5.609], "face": "(111)", "cells_in_the_ending": 1, "outer_planes_before_relaxing": "Fe, Fe at 0.8 Å, Fe at 1.6 Å, Si at 2.4 Å", "on_the_relaxed_bare_face": "each element's outermost atom lies at a depth of 0.0 Å for Fe and 2.5 Å for Si", "note": "The lattice lengths are the unstrained crystal's, and the bare levels the strained film's.", "bare_work_function_eV": 3.91}, "fit": "5 cells of Fe₃Si(111) on 3 of BaSe(100), with [1-21] along [001], in 65.5 Å² and 116 atoms; the film is strained by +0.0% and −3.8% in the plane and +2.1% along its normal", "values": {"electron_barrier_eV": 0.28, "hole_barrier_eV": 2.39, "work_of_separation_J_per_m2": 1.02, "shortest_distance_across_A": 2.46, "interface_dipole_eV": 1.53}, "standard_errors": {}, "definitions": {"electron_barrier_eV": "The substrate's conduction edge less the Fermi level.", "hole_barrier_eV": "The Fermi level less the substrate's valence edge.", "work_of_separation_J_per_m2": "The energy to part the interface into two relaxed slabs, with the film still strained.", "shortest_distance_across_A": "The shortest distance between an atom of the substrate and one of the film.", "interface_dipole_eV": "How far joining raises the film's levels against the substrate's, from where a common vacuum level puts them."}, "search": ["the learned potential PET-MAD, with D3's dispersion, relaxed 30 placings of 3 pairs of endings, and has a work of separation of 1.13 J/m² for this one", "BaSe ends, before relaxing and in one cell of its face, in BaSe, BaSe at 3.3 Å", "Fe₃Si ends, before relaxing and in one cell of its face, in Fe, Fe at 0.8 Å, Fe at 1.6 Å, Si at 2.4 Å", "the potential has no spin, and was given Cr in place of Fe", "in the search, magnetic Fe₃Si kept its bulk's structure throughout"], "other_endings": ["in the same DFT with Fe₃Si ending in Si, Fe at 0.8 Å, Fe at 1.6 Å, Fe at 2.4 Å, which ranks 0.11 J/m² behind: electron barrier 1.10 eV, hole barrier 1.56 eV, dipole +1.71 eV and work of separation 0.86 J/m², with a bare work function of 4.92 eV for Fe₃Si and Fe–Se nearest across (its joined cell's furthest atom, of Fe, moved 1.36 Å; less sure, for a rearranged joined cell and an unsettled relaxation)", "in the same DFT with Fe₃Si ending in Fe, Fe at 0.8 Å, Si at 1.6 Å, Fe at 2.4 Å, which ranks 0.12 J/m² behind: electron barrier 0.06 eV, hole barrier 2.60 eV, dipole +2.23 eV and work of separation 1.11 J/m², with a bare work function of 4.39 eV for Fe₃Si and Fe–Se nearest across (its joined cell's furthest atom, of Fe, moved 0.66 Å; less sure, for charge in r²SCAN's own bands)"], "bonding": "shortest distance across 2.46 Å (Fe–Se, the film's atom first); contacts within 1.17 times their covalent radii and 0.7 Å of both atoms' shortest: Fe–Se 7.6 per nm² at 2.46–2.73 Å, Fe–Ba 13.7 per nm² at 3.08–3.52 Å", "magnetism": ["bulk Fe₃Si is ferromagnetic, with 2.1 to 2.6 µB on Fe and 6.5 µB for each formula unit, which came lowest from 10 collinear starts in VASP's r²SCAN before it was relaxed, by 89 meV for each magnetic atom; longer and non-collinear orders weren't tried, and the real crystal's may differ", "in our DFT code's spheres, which differ from VASP's, its magnetic atoms nearest the interface have 2.8 to 2.9 µB on Fe, against 3.1 µB on Fe at the bare face; inside the slab they have 2.0 µB on Fe", "with spins started as in the bulk, the joined cell has 133.9 µB, and its parts 136.9"], "moments_of_the_structures_atoms_bohr_magnetons": [-0.0, -0.0, -0.0, -0.0, -0.0, -0.0, -0.0, 0.0, 0.0, 0.0, -0.01, 0.01, -0.0, -0.0, -0.0, -0.0, -0.0, -0.0, -0.0, 0.0, 0.0, 0.0, -0.01, 0.01, -0.0, -0.0, -0.0, -0.0, -0.0, -0.0, -0.0, -0.0, 0.0, 0.0, -0.01, 0.01, -0.14, 2.24, 2.65, 2.1, -0.08, 2.04, 2.62, 2.02, -0.09, 1.95, 2.61, 2.22, -0.08, 2.45, 2.63, 2.84, -0.14, 2.24, 2.65, 2.09, -0.08, 2.05, 2.61, 2.0, -0.08, 1.93, 2.57, 1.88, -0.08, 2.12, 2.69, 2.77, -0.14, 2.24, 2.65, 2.09, -0.08, 2.05, 2.61, 1.99, -0.09, 1.92, 2.6, 2.06, -0.08, 2.34, 2.65, 2.77, -0.14, 2.24, 2.65, 2.11, -0.08, 2.05, 2.63, 1.99, -0.09, 2.14, 2.6, 2.06, -0.1, 2.33, 2.65, 2.94, -0.14, 2.24, 2.65, 2.1, -0.08, 2.05, 2.62, 2.0, -0.08, 1.95, 2.58, 1.88, -0.08, 2.12, 2.69, 2.85], "structure": {"cell_A": [[4.673, 4.673, 0.0], [-9.347, 4.673, 0.0], [0.0, 0.0, 44.8]], "symbols": "Ba Se Ba Se Ba Se Ba Se Ba Se Ba Se Ba Se Ba Se Ba Se Ba Se Ba Se Ba Se Ba Se Ba Se Ba Se Ba Se Ba Se Ba Se Si Fe Fe Fe Si Fe Fe Fe Si Fe Fe Fe Si Fe Fe Fe Si Fe Fe Fe Si Fe Fe Fe Si Fe Fe Fe Si Fe Fe Fe Si Fe Fe Fe Si Fe Fe Fe Si Fe Fe Fe Si Fe Fe Fe Si Fe Fe Fe Si Fe Fe Fe Si Fe Fe Fe Si Fe Fe Fe Si Fe Fe Fe Si Fe Fe Fe Si Fe Fe Fe Si Fe Fe Fe", "substrate_atoms": 36, "positions_from_the_learned_potential_A": [[-2.33, 7.01, 6.74], [-4.67, 4.68, 6.71], [-4.67, 4.68, 9.97], [-2.34, 7.02, 9.97], [-2.34, 7.01, 13.29], [-4.67, 4.67, 13.29], [-4.67, 4.67, 16.59], [-2.34, 7.01, 16.59], [-2.36, 6.98, 19.81], [-4.71, 4.68, 19.94], [-4.77, 4.36, 23.17], [-2.57, 6.99, 23.98], [2.34, 2.34, 6.74], [0.0, 0.01, 6.71], [0.0, 0.01, 9.97], [2.34, 2.34, 9.97], [2.34, 2.34, 13.29], [0.0, 0.0, 13.29], [0.0, 0.0, 16.59], [-7.01, 7.01, 16.59], [-7.04, 6.98, 19.81], [-4.67, 9.3, 19.93], [4.39, 4.57, 23.17], [-7.02, 6.77, 23.98], [-2.33, 2.34, 6.74], [0.0, 4.68, 6.71], [0.0, 4.68, 9.97], [-2.34, 2.34, 9.97], [-2.34, 2.34, 13.29], [0.0, 4.67, 13.29], [0.0, 4.67, 16.59], [-2.34, 2.34, 16.59], [-2.29, 2.38, 19.87], [0.05, 4.72, 19.88], [0.13, 4.77, 23.11], [-2.1, 2.56, 23.17], [-0.63, 6.82, 38.09], [1.55, 6.2, 37.26], [-0.01, 4.64, 36.43], [-0.63, 6.82, 35.61], [1.55, 6.2, 34.78], [-0.01, 4.64, 33.95], [-0.63, 6.82, 33.13], [1.55, 6.2, 32.3], [-0.01, 4.64, 31.47], [-0.63, 6.82, 30.65], [1.55, 6.2, 29.82], [-0.01, 4.64, 29.0], [-0.63, 6.82, 28.17], [1.55, 6.2, 27.34], [-0.01, 4.64, 26.52], [-0.63, 6.82, 25.69], [-8.11, 4.95, 38.09], [-5.92, 4.33, 37.26], [-2.81, 7.45, 36.43], [-8.11, 4.95, 35.61], [-5.92, 4.33, 34.78], [-2.81, 7.45, 33.95], [-8.11, 4.95, 33.13], [-5.92, 4.33, 32.3], [-2.81, 7.45, 31.47], [-8.11, 4.95, 30.65], [-5.92, 4.33, 29.82], [-2.81, 7.45, 29.0], [-8.11, 4.95, 28.17], [-5.92, 4.33, 27.34], [-2.81, 7.45, 26.52], [-8.11, 4.95, 25.69], [-4.37, 5.89, 38.09], [-2.19, 5.27, 37.26], [-3.74, 3.71, 36.43], [-4.37, 5.89, 35.61], [-2.19, 5.27, 34.78], [-3.74, 3.71, 33.95], [-4.37, 5.89, 33.13], [-2.19, 5.27, 32.3], [-3.74, 3.71, 31.47], [-4.37, 5.89, 30.65], [-2.19, 5.27, 29.82], [-3.74, 3.71, 29.0], [-4.37, 5.89, 28.17], [-2.19, 5.27, 27.34], [-3.74, 3.71, 26.52], [-4.37, 5.89, 25.69], [-1.56, 3.09, 38.09], [0.62, 2.46, 37.26], [-0.94, 0.9, 36.43], [-1.56, 3.09, 35.61], [0.62, 2.46, 34.78], [-0.94, 0.9, 33.95], [-1.56, 3.09, 33.13], [0.62, 2.46, 32.3], [-0.94, 0.9, 31.47], [-1.56, 3.09, 30.65], [0.62, 2.46, 29.82], [-0.94, 0.9, 29.0], [-1.56, 3.09, 28.17], [0.62, 2.46, 27.34], [-0.94, 0.9, 26.52], [-1.56, 3.09, 25.69], [2.18, 4.02, 38.09], [-4.99, 8.07, 37.26], [-6.55, 6.51, 36.43], [2.18, 4.02, 35.61], [-4.99, 8.07, 34.78], [-6.55, 6.51, 33.95], [2.18, 4.02, 33.13], [-4.99, 8.07, 32.3], [-6.55, 6.51, 31.47], [2.18, 4.02, 30.65], [-4.99, 8.07, 29.82], [-6.55, 6.51, 29.0], [2.18, 4.02, 28.17], [-4.99, 8.07, 27.34], [-6.55, 6.51, 26.52], [2.18, 4.02, 25.69]], "relaxed_positions_A": [[-2.33, 7.01, 6.74], [-4.67, 4.68, 6.71], [-4.67, 4.68, 9.97], [-2.34, 7.02, 9.97], [-2.34, 7.01, 13.29], [-4.67, 4.67, 13.29], [-4.67, 4.67, 16.59], [-2.34, 7.01, 16.59], [-2.38, 6.96, 19.92], [-4.73, 4.65, 19.91], [-4.78, 4.57, 23.22], [-2.38, 6.89, 23.41], [2.34, 2.34, 6.74], [0.0, 0.01, 6.71], [0.0, 0.01, 9.97], [2.34, 2.34, 9.97], [2.34, 2.34, 13.29], [0.0, 0.0, 13.29], [0.0, 0.0, 16.59], [-7.01, 7.01, 16.59], [-7.06, 6.97, 19.92], [-4.7, 9.29, 19.91], [4.56, 4.57, 23.22], [-7.13, 6.97, 23.4], [-2.33, 2.34, 6.74], [0.0, 4.68, 6.71], [0.0, 4.68, 9.97], [-2.34, 2.34, 9.97], [-2.34, 2.34, 13.29], [0.0, 4.67, 13.29], [0.0, 4.67, 16.59], [-2.34, 2.34, 16.59], [-2.32, 2.36, 19.83], [0.02, 4.7, 19.82], [0.12, 4.79, 23.07], [-2.17, 2.5, 22.96], [-0.34, 7.14, 37.92], [1.84, 6.52, 37.1], [0.29, 4.96, 36.27], [-0.34, 7.14, 35.44], [1.84, 6.52, 34.62], [0.29, 4.96, 33.79], [-0.34, 7.14, 32.97], [1.84, 6.52, 32.14], [0.29, 4.96, 31.31], [-0.35, 7.12, 30.52], [1.77, 6.44, 29.63], [0.17, 4.83, 28.79], [-0.43, 7.08, 28.08], [1.59, 6.25, 27.02], [-0.01, 4.66, 26.35], [-0.77, 6.89, 25.62], [-7.81, 5.27, 37.92], [-5.63, 4.65, 37.1], [-2.52, 7.76, 36.27], [-7.81, 5.27, 35.44], [-5.63, 4.65, 34.62], [-2.52, 7.76, 33.79], [-7.81, 5.27, 32.97], [-5.63, 4.65, 32.14], [-2.52, 7.76, 31.31], [-7.82, 5.25, 30.54], [-5.64, 4.62, 29.73], [-2.55, 7.75, 28.87], [-7.81, 5.24, 28.11], [-5.6, 4.61, 27.27], [-2.64, 8.06, 26.47], [-7.87, 5.72, 25.6], [-4.08, 6.2, 37.92], [-1.89, 5.58, 37.1], [-3.45, 4.02, 36.27], [-4.08, 6.2, 35.44], [-1.89, 5.58, 34.62], [-3.45, 4.02, 33.79], [-4.08, 6.2, 32.97], [-1.89, 5.58, 32.14], [-3.45, 4.02, 31.31], [-4.09, 6.2, 30.54], [-1.94, 5.56, 29.7], [-3.49, 3.96, 28.87], [-4.1, 6.2, 28.11], [-2.02, 5.53, 27.19], [-3.62, 3.82, 26.46], [-3.62, 6.14, 25.6], [-1.27, 3.4, 37.92], [0.91, 2.78, 37.1], [-0.65, 1.22, 36.27], [-1.27, 3.4, 35.44], [0.91, 2.78, 34.62], [-0.65, 1.22, 33.79], [-1.27, 3.4, 32.97], [0.91, 2.78, 32.14], [-0.65, 1.22, 31.31], [-1.31, 3.36, 30.45], [0.89, 2.73, 29.7], [-0.7, 1.18, 28.87], [-1.45, 3.22, 27.86], [0.86, 2.64, 27.19], [-0.85, 1.05, 26.46], [-1.72, 2.95, 25.33], [2.47, 4.34, 37.92], [-4.7, 8.39, 37.1], [-6.26, 6.83, 36.27], [2.47, 4.34, 35.44], [-4.7, 8.39, 34.62], [-6.26, 6.83, 33.79], [2.47, 4.34, 32.97], [-4.7, 8.39, 32.14], [-6.26, 6.83, 31.31], [2.45, 4.32, 30.52], [-4.72, 8.37, 29.73], [-6.27, 6.79, 28.87], [2.41, 4.23, 28.08], [-4.73, 8.41, 27.27], [-5.96, 6.7, 26.48], [2.22, 3.89, 25.61]], "largest_force_eV_per_A": 0.068}, "run_times": ["structure search with the learned potential PET-MAD and D3 (116 atoms): 100 s on 16 vCPUs (AMD EPYC).", "r²SCAN+rVV10 potentials and edges of a bulk crystal in our DFT code (2 atoms): 7 s on 16 vCPUs (Intel Xeon).", "HSE06 band edges of a bulk crystal in our DFT code (2 atoms): 6 s on 16 vCPUs (AMD EPYC).", "r²SCAN+rVV10 relaxation of a slab in our DFT code, 11 runs (36 to 116 atoms): 38 to 4,089 s each on 16 vCPUs (Intel Xeon).", "r²SCAN+rVV10 single point of a slab in our DFT code, 3 runs (116 atoms): 720 to 952 s each on 60 vCPUs (AMD EPYC, Intel Xeon).", "r²SCAN+rVV10 single point of a slab in our DFT code, 4 runs (36 to 80 atoms): 80 to 593 s each on 16 vCPUs (Intel Xeon)."]}